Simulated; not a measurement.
{"series": "Selective deposition: each precursor on a layer of hexyne [3-hexyne] on Cu₂O(100) with 5.6 bridging OH per nm² (a model of copper's native oxide)", "what_changes": "the precursor", "about": "These values are gathered from the members' own records, and the series may have further members that aren't given here. A pair of members is compared in the methods that have both. The methods disagree on it if two put it in opposite orders, each by more than any stated margin, and it's otherwise too close to tell if one is within that margin. Signs are counted likewise. A percentage is null where the mean size is within the margin. Agreement between methods doesn't show that they're right.", "quantities": [{"quantity": "the whole precursor's adsorption energy on the full layer, in eV", "methods_and_checks": ["Plane-wave PAW DFT on slabs in the DFT code. Learned potentials proposed the structures, r²SCAN+rVV10 converged them, and any other method is a single point on those. Energies have no zero-point terms. Each member has the fastest of its searched reactions, by transition-state theory at 250 °C and 10 Pa, so the sort can change along the series. A product can fall back until its by-product leaves, or until a further step uses it up, which is assumed to take a second. An H atom that splits off an arriving molecule on a metal is assumed not to return. The layer is one packing in a small periodic cell, on an ideal slab, and a missing molecule repeats in every cell. A real layer has a range of gaps, and boundaries and dirt, and can spread aside to make room. A co-reactant can also change it, as by hydrolysing a silane's remaining ligands. So these numbers don't say whether a real film grows. No barrier in a layer has been checked against a measurement. Forty cases on layers were searched again, from another seed and with twice the effort. In r²SCAN+rVV10, 76 bound states moved by 0.06 eV on average (5% of the binding), and three were lower by 0.2 to 0.9 eV. 126 reactions' tops moved by 0.15 eV (13% of their mean distance from the gas's level): 12 were lower by 0.2 to 1.3 eV, and 14 higher by 0.2 to 1.0. So the fastest rate at 250 °C moved over a hundredfold on 17 of 75 faces. Both searches share their potentials and their rules for sites, and can miss the same path. These are calculated steps on ideal slabs, and no forecast of whether or where a film grows, even where the methods agree. A rule that we built on such steps called 22 of 50 published cases of selective deposition rightly (44%), where always saying “no selectivity” gets 25."], "members": [{"member": "Hf(NMe₂)₄ [tetrakis(dimethylamido)hafnium]", "r²SCAN+rVV10": -0.59, "rev-vdW-DF2": -0.49, "optB88-vdW": -0.78, "HSE06-D3(BJ)": -0.6}, {"member": "HfCl₄ [hafnium tetrachloride]", "note": "It binds more strongly beyond a barrier to its entry.", "r²SCAN+rVV10": -1.5, "rev-vdW-DF2": -0.83, "optB88-vdW": -1.06, "HSE06-D3(BJ)": -1.39}, {"member": "Ru(EtCp)₂ [bis(ethylcyclopentadienyl)ruthenium]", "r²SCAN+rVV10": -0.77, "rev-vdW-DF2": -0.63, "optB88-vdW": -0.94, "HSE06-D3(BJ)": -0.75}, {"member": "Ru(tmm)(CO)₃ [tricarbonyl(trimethylenemethane)ruthenium]", "r²SCAN+rVV10": -0.53, "rev-vdW-DF2": -0.42, "optB88-vdW": -0.66, "HSE06-D3(BJ)": -0.49}], "agreement": {"margin": 0.1, "all methods": {"on_each_member's_sign": {"agree": 4, "disagree": 0}, "on_each_pair's_order": {"agree": 5, "disagree": 0, "too_close_to_tell": 1}}, "rev-vdW-DF2 against r²SCAN+rVV10": {"on_each_member's_sign": {"agree": 4, "disagree": 0}, "on_each_pair's_order": {"agree": 5, "disagree": 0, "too_close_to_tell": 1}, "mean_difference": 0.255, "mean_absolute_difference_as_percent_of_the_mean_size": 30.1, "mean_absolute_difference_in_changes_between_members_as_percent_of_their_mean_size": 56.3}, "optB88-vdW against r²SCAN+rVV10": {"on_each_member's_sign": {"agree": 4, "disagree": 0}, "on_each_pair's_order": {"agree": 5, "disagree": 0, "too_close_to_tell": 1}, "mean_difference": -0.0125, "mean_absolute_difference_as_percent_of_the_mean_size": 27.4, "mean_absolute_difference_in_changes_between_members_as_percent_of_their_mean_size": 62.5}, "HSE06-D3(BJ) against r²SCAN+rVV10": {"on_each_member's_sign": {"agree": 4, "disagree": 0}, "on_each_pair's_order": {"agree": 5, "disagree": 0, "too_close_to_tell": 1}, "mean_difference": 0.04, "mean_absolute_difference_as_percent_of_the_mean_size": 5.3, "mean_absolute_difference_in_changes_between_members_as_percent_of_their_mean_size": 12.3}}}, {"quantity": "the energy of the fastest reaction's top on the full layer, from the reactants, in eV"}, {"quantity": "the whole precursor's adsorption energy on the layer with one molecule missing, in eV", "methods_and_checks": ["Plane-wave PAW DFT on slabs in the DFT code. Learned potentials proposed the structures, r²SCAN+rVV10 converged them, and any other method is a single point on those. Energies have no zero-point terms. Each member has the fastest of its searched reactions, by transition-state theory at 250 °C and 10 Pa, so the sort can change along the series. A product can fall back until its by-product leaves, or until a further step uses it up, which is assumed to take a second. An H atom that splits off an arriving molecule on a metal is assumed not to return. The layer is one packing in a small periodic cell, on an ideal slab, and a missing molecule repeats in every cell. A real layer has a range of gaps, and boundaries and dirt, and can spread aside to make room. A co-reactant can also change it, as by hydrolysing a silane's remaining ligands. So these numbers don't say whether a real film grows. No barrier in a layer has been checked against a measurement. Forty cases on layers were searched again, from another seed and with twice the effort. In r²SCAN+rVV10, 76 bound states moved by 0.06 eV on average (5% of the binding), and three were lower by 0.2 to 0.9 eV. 126 reactions' tops moved by 0.15 eV (13% of their mean distance from the gas's level): 12 were lower by 0.2 to 1.3 eV, and 14 higher by 0.2 to 1.0. So the fastest rate at 250 °C moved over a hundredfold on 17 of 75 faces. Both searches share their potentials and their rules for sites, and can miss the same path. These are calculated steps on ideal slabs, and no forecast of whether or where a film grows, even where the methods agree. A rule that we built on such steps called 22 of 50 published cases of selective deposition rightly (44%), where always saying “no selectivity” gets 25."], "members": [{"member": "Hf(NMe₂)₄ [tetrakis(dimethylamido)hafnium]", "r²SCAN+rVV10": -0.85, "rev-vdW-DF2": -0.71, "optB88-vdW": -1.07, "HSE06-D3(BJ)": -0.89}, {"member": "HfCl₄ [hafnium tetrachloride]", "r²SCAN+rVV10": -1.43, "rev-vdW-DF2": -0.95, "optB88-vdW": -1.22, "HSE06-D3(BJ)": -1.2}, {"member": "Ru(EtCp)₂ [bis(ethylcyclopentadienyl)ruthenium]", "r²SCAN+rVV10": -1.09, "rev-vdW-DF2": -0.93, "optB88-vdW": -1.32, "HSE06-D3(BJ)": -1.2}, {"member": "Ru(tmm)(CO)₃ [tricarbonyl(trimethylenemethane)ruthenium]", "r²SCAN+rVV10": -0.83, "rev-vdW-DF2": -0.66, "optB88-vdW": -1.01, "HSE06-D3(BJ)": -0.9}], "agreement": {"margin": 0.1, "all methods": {"on_each_member's_sign": {"agree": 4, "disagree": 0}, "on_each_pair's_order": {"agree": 4, "disagree": 0, "too_close_to_tell": 2}}, "rev-vdW-DF2 against r²SCAN+rVV10": {"on_each_member's_sign": {"agree": 4, "disagree": 0}, "on_each_pair's_order": {"agree": 4, "disagree": 0, "too_close_to_tell": 2}, "mean_difference": 0.237, "mean_absolute_difference_as_percent_of_the_mean_size": 22.6, "mean_absolute_difference_in_changes_between_members_as_percent_of_their_mean_size": 50.5}, "optB88-vdW against r²SCAN+rVV10": {"on_each_member's_sign": {"agree": 4, "disagree": 0}, "on_each_pair's_order": {"agree": 4, "disagree": 0, "too_close_to_tell": 2}, "mean_difference": -0.105, "mean_absolute_difference_as_percent_of_the_mean_size": 20.0, "mean_absolute_difference_in_changes_between_members_as_percent_of_their_mean_size": 66.7}, "HSE06-D3(BJ) against r²SCAN+rVV10": {"on_each_member's_sign": {"agree": 4, "disagree": 0}, "on_each_pair's_order": {"agree": 4, "disagree": 0, "too_close_to_tell": 2}, "mean_difference": 0.0025, "mean_absolute_difference_as_percent_of_the_mean_size": 10.7, "mean_absolute_difference_in_changes_between_members_as_percent_of_their_mean_size": 51.5}}}, {"quantity": "the energy of the fastest reaction's top on the layer with one molecule missing, from the reactants, in eV"}]}